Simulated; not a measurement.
{"property": "energy of slip along a plane", "host": "NiSi2", "host_structure": "fluorite-type", "slip": "slip by 1/2[1 -1 0] on (1 1 1)", "series": ["The slip by 1/2[1 -1 0] on (1 1 1) in fluorite-type crystals", "Slip in fluorite-type NiSi2"], "definition": "It's the generalised stacking-fault energy: the excess over the perfect crystal, for each unit of area, as the crystal above a plane slips on that below. Its highest value is the unstable fault energy, and isn't a dislocation's Peierls barrier. On the straight path the atoms and the cell relax only along the normal. Its second half mirrors its first. On the free path they also relax sideways, at right angles to the vector. No atom relaxes along the vector, and the plane keeps its smallest cell, so a lower route may exist. Where the plane has unlike gaps between its layers of atoms, the curve is for one of them, which the structure shows.", "method": "r²SCAN, with plane waves and PAW, in a leaning periodic cell of 21 atoms with no vacuum, and one slip plane in its 22 Å. The learned potential PET-MAD mapped 143 shifts, up to 1.3 Å to either side of the straight path. Its lowest route gave the free path's starts. The plane waves faded out smoothly about a cutoff of 480 eV, with Gaussian smearing of 0.2 eV, and energies are taken to zero width. It was relaxed on 15×15×3 k-points, and its energy is on 21×21×4. The DFT code's search for lower electronic states ran on each final structure, and included magnetic ones. PBEsol, RPBE and LDA repeated the highest points as single points on r²SCAN's structures, at 360, 360 and 360 eV. The structures were scaled by 1.001 for PBEsol, 1.017 for RPBE and 0.993 for LDA, which brings the pure host to that functional's own volume. There is no spin–orbit coupling, and no vibration or temperature. Neighbours are listed out to 2.85 Å, or to 1.22 times the nearest one's distance if that is more.", "known_errors": "The energy of slip hasn't been checked against measurements. Cells half as long again moved six curves' tops by 0.3% on average. A search on a wider grid, with about four times the points, found no lower unbroken path for any of 20 curves drawn at random.", "doubts": ["Some of these results are doubtful; see the notes after them."], "geometry_r2SCAN": {"vector_in_the_printed_cells_ang": [1.904, -3.298, 0.0], "its_length_ang": 3.809, "gap_between_the_atomic_planes_ang": 1.555}, "straight_path": {"highest_energy_mJ_per_m2": {"r2SCAN": 1023, "PBEsol": 1105, "RPBE": 933, "LDA": 1106}, "agreement": "The methods agree on the sign. They span 173, or 17% of their mean size.", "its_share_of_the_vector": 0.5, "steepest_slope_r2SCAN_GPa": 12.78, "curve_r2SCAN": {"share_of_the_vector": [0.071, 0.143, 0.214, 0.286, 0.357, 0.429, 0.5], "energy_mJ_per_m2": [76.3, 308, 644, 899, 994, 1020, 1023], "restoring_stress_GPa": [5.7, 11.1, 12.44, 6.02, 1.7, 0.3, 0.0], "expansion_along_the_normal_ang": [0.01, 0.02, 0.09, 0.27, 0.42, 0.5, 0.53], "shortest_distance_across_the_plane_ang": ["Ni–Si 2.36", "Si–Si 2.39", "Si–Si 2.33", "Si–Si 2.36", "Si–Si 2.40", "Si–Si 2.42", "Si–Si 2.43"]}, "at_the_highest_point_r2SCAN": {"on_the_coarser_mesh_mJ_per_m2": 1027, "nearest_inequivalent_atoms": [{"element": "Ni", "height_ang": -4.96, "neighbours_ang": "1 Si at 2.314, 3 Si at 2.322, 3 Si at 2.336, 1 Si at 2.407", "bader_charge_e": -1.01}, {"element": "Si", "height_ang": -4.17, "neighbours_ang": "1 Ni at 2.247, 3 Ni at 2.336, 3 Si at 2.681, 3 Si at 2.730", "bader_charge_e": 0.57}, {"element": "Si", "height_ang": -2.55, "neighbours_ang": "3 Ni at 2.287, 1 Ni at 2.407, 3 Si at 2.643, 3 Si at 2.730", "bader_charge_e": 0.58}, {"element": "Ni", "height_ang": -1.92, "neighbours_ang": "1 Si at 2.247, 3 Si at 2.287, 3 Si at 2.353", "bader_charge_e": -0.93}, {"element": "Si", "height_ang": -1.08, "neighbours_ang": "3 Ni at 2.353, 1 Si at 2.430, 3 Si at 2.643", "bader_charge_e": 0.28}], "cell_ang": [[3.809, 0.0, 0.0], [1.904, 3.298, 0.0], [-0.952, -0.55, 22.302]], "atoms_ang": ["Si 0.000 0.000 0.557", "Ni 1.904 1.099 1.330", "Si 3.809 2.199 2.105", "Si 1.904 1.099 3.673", "Ni 3.809 2.199 4.419", "Si 0.000 0.000 5.207", "Si 3.809 2.199 6.826", "Ni 0.000 0.000 7.455", "Si 1.904 1.099 8.292", "Si 2.856 1.649 10.459", "Ni 4.761 2.749 11.297", "Si 0.952 0.550 11.926", "Si 4.761 2.749 13.544", "Ni 0.952 0.550 14.332", "Si 2.856 1.649 15.078", "Si 0.952 0.550 16.646", "Ni 2.856 1.649 17.421", "Si 4.761 2.749 18.194", "Si 2.856 1.649 19.751", "Ni 4.761 2.749 20.527", "Si 0.952 0.550 21.303"]}}, "free_path": {"highest_energy_mJ_per_m2": {"r2SCAN": 714, "PBEsol": 793, "RPBE": 654, "LDA": 792}, "agreement": "The methods agree on the sign. They span 139, or 19% of their mean size.", "its_share_of_the_vector": 0.25, "curve_r2SCAN": {"share_of_the_vector": [0.071, 0.143, 0.214, 0.25, 0.286, 0.357, 0.429, 0.5, 0.571, 0.643, 0.714, 0.786, 0.857, 0.929], "energy_mJ_per_m2": [75.4, 299, 624, 714, 678, 583, 514, 491, 514, 583, 678, 624, 299, 75.4], "restoring_stress_GPa": [5.58, 10.64, 11.88, -0.6, -3.48, -3.3, -1.79, 0.0, 1.79, 3.3, 3.48, -11.88, -10.64, -5.58], "expansion_along_the_normal_ang": [0.01, 0.02, 0.09, 0.38, 0.5, 0.6, 0.64, 0.65, 0.64, 0.6, 0.5, 0.09, 0.02, 0.01], "move_to_the_side_ang": [0.0, -0.03, -0.16, -0.63, -0.83, -0.99, -1.08, -1.1, -1.08, -0.99, -0.83, -0.16, -0.03, 0.0], "shortest_distance_across_the_plane_ang": ["Si–Ni 2.36", "Si–Si 2.41", "Si–Si 2.34", "Si–Si 2.35", "Si–Si 2.36", "Si–Si 2.36", "Si–Si 2.35", "Si–Si 2.35", "Si–Si 2.35", "Si–Si 2.36", "Si–Si 2.36", "Si–Si 2.34", "Si–Si 2.41", "Si–Ni 2.36"]}, "at_the_highest_point_r2SCAN": {"on_the_coarser_mesh_mJ_per_m2": 717, "nearest_inequivalent_atoms": [{"element": "Ni", "height_ang": -4.87, "neighbours_ang": "1 Si at 2.320, 3 Si at 2.325, 3 Si at 2.334, 1 Si at 2.385", "bader_charge_e": -1.0}, {"element": "Si", "height_ang": -4.09, "neighbours_ang": "1 Ni at 2.263, 3 Ni at 2.334, 3 Si at 2.683, 2 Si at 2.711, 1 Si at 2.742", "bader_charge_e": 0.56}, {"element": "Si", "height_ang": -2.49, "neighbours_ang": "2 Ni at 2.293, 1 Ni at 2.302, 1 Ni at 2.385, 2 Si at 2.629, 1 Si at 2.643, 2 Si at 2.711, 1 Si at 2.742", "bader_charge_e": 0.57}, {"element": "Ni", "height_ang": -1.83, "neighbours_ang": "1 Si at 2.263, 2 Si at 2.293, 1 Si at 2.302, 1 Si at 2.320, 2 Si at 2.345", "bader_charge_e": -0.93}, {"element": "Si", "height_ang": -1.04, "neighbours_ang": "1 Ni at 2.320, 2 Ni at 2.345, 1 Si at 2.346, 2 Si at 2.629, 1 Si at 2.643", "bader_charge_e": 0.3}], "cell_ang": [[3.809, 0.0, 0.0], [1.904, 3.298, 0.0], [-1.973, -0.04, 22.147]], "atoms_ang": ["Si 1.970 3.336 0.635", "Ni 1.969 1.137 1.411", "Si 3.874 2.236 2.184", "Si 1.969 1.137 3.749", "Ni 3.874 2.237 4.505", "Si 1.968 3.335 5.287", "Si 3.851 2.223 6.890", "Ni 1.952 3.326 7.550", "Si 1.937 1.118 8.340", "Si 1.937 2.218 10.412", "Ni 1.922 0.010 11.202", "Si 0.023 1.113 11.862", "Si 1.905 0.000 13.465", "Ni -0.001 1.099 14.247", "Si 1.904 2.198 15.003", "Si -0.001 1.099 16.568", "Ni 1.903 2.198 17.341", "Si 1.903 -0.001 18.117", "Si 1.902 2.198 19.672", "Ni 1.902 -0.001 20.449", "Si -0.002 1.098 21.227"]}}, "perfect_crystal_r2SCAN": {"space_group": "Fm-3m (225)", "unstrained_cell_to_which_the_indices_refer": {"a_ang": 5.386, "b_ang": 5.386, "c_ang": 5.386, "alpha": 90.0, "beta": 90.0, "gamma": 90.0}, "bulk_modulus_at_fixed_shape_and_sites_GPa": 162, "atoms": [{"element": "Si", "neighbours_ang": "4 Ni at 2.332, 6 Si at 2.693", "bader_charge_e": 0.49}, {"element": "Ni", "neighbours_ang": "8 Si at 2.332", "bader_charge_e": -0.98}]}, "notes_on_the_results": {"doubts": ["The free path has a cusp or a jump between two of its points, so its true top may lie between them."]}, "run_times": ["r²SCAN relaxation of the perfect crystal, in the DFT code (3 atoms): 17 s on 8 vCPUs (AMD EPYC).", "a search of paths of slip on the learned potential PET-MAD (12 atoms): 30 s on 16 vCPUs (Intel Xeon).", "r²SCAN single points of the perfect crystal, in the DFT code (21 atoms): 749 s on 8 vCPUs (AMD EPYC 9755).", "r²SCAN relaxations and single points along a slip, in the DFT code, 9 runs (21 atoms): 525 to 1,220 s each on 16 vCPUs (AMD EPYC 9755, Intel Xeon 6975P-C).", "r²SCAN relaxations and single points along a slip, in the DFT code, in which at least one calculation stopped for want of memory, 13 runs (21 atoms): 1,114 to 2,367 s each on 16 vCPUs (AMD EPYC 9755, Intel Xeon 6975P-C).", "PBEsol search for the perfect crystal's volume, in the DFT code (3 atoms): 7 s on 8 vCPUs (AMD EPYC).", "PBEsol single points on r²SCAN's structures, in the DFT code (21 atoms): 563 s on 16 vCPUs (AMD EPYC 9755).", "RPBE search for the perfect crystal's volume, in the DFT code (3 atoms): 8 s on 8 vCPUs (AMD EPYC).", "RPBE single points on r²SCAN's structures, in the DFT code (21 atoms): 29 s on one H100.", "LDA search for the perfect crystal's volume, in the DFT code (3 atoms): 5 s on 8 vCPUs (AMD EPYC).", "LDA single points on r²SCAN's structures, in the DFT code (21 atoms): 26 s on one H100."]}